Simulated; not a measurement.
{"series": "Ordered monolayers: R = octadecyl; bare Ti(0001); 3.85 molecules per nm²", "what_changes": "the head", "about": "These values are gathered from the members' own records, and the series may have further members that aren't given here. A pair of members is compared in the methods that have both. The methods disagree on it if two put it in opposite orders, each by more than any stated margin, and it's otherwise too close to tell if one is within that margin. Signs are counted likewise. A percentage is null where the mean size is within the margin. Agreement between methods doesn't show that they're right.", "quantities": [{"quantity": "the energy of the equation, per molecule, in eV", "methods_and_checks": ["Plane-wave PAW DFT in VASP 6.6.1, at 0 K with no vibrations. rev-vdW-DF2 relaxed the structures, and r²SCAN+rVV10, optB88-vdW and BEEF-vdW are single points on those. These calculations missed our marks against measured monolayers, as their changes of work function are off by 69 to 87%, mostly too negative, and their energies are unchecked. A second, harder search of 55 random layers found a packing over 0.1 eV lower for 3 of them, by up to 0.3 eV (16%). It moved their changes of work function, which depend strongly on the packing, by about 0.14 eV (12%) on average, and by up to 1.6 eV."], "members": [{"member": "R–COOH → RCOO* + ½ H₂", "note": "A carboxylate has bent over, and binds through its carbon too, with two single C–O bonds. Its dipole is unlike the upright form's. A run with spin in rev-vdW-DF2, on the relaxations' k-points, kept 3.9 μB a cell, which the values leave out.", "rev-vdW-DF2": -6.38, "r²SCAN+rVV10": -6.85, "optB88-vdW": -7.09, "BEEF-vdW": -5.56}, {"member": "R–NH₂ → RNH₂*", "note": "A run with spin in rev-vdW-DF2, on the relaxations' k-points, kept 4.1 μB a cell, which the values leave out.", "rev-vdW-DF2": -2.6, "r²SCAN+rVV10": -2.78, "optB88-vdW": -3.24, "BEEF-vdW": -1.99}, {"member": "R–PO(OH)₂ → RPO₃H* + ½ H₂", "note": "Another packing fell 0.95 eV a molecule lower in rev-vdW-DF2, as an acidic H went to a metal atom, or came free, so this layer may not last. A run with spin in rev-vdW-DF2, on the relaxations' k-points, kept 3.5 μB a cell, which the values leave out.", "rev-vdW-DF2": -5.24, "r²SCAN+rVV10": -5.59, "optB88-vdW": -6.01, "BEEF-vdW": -4.48}, {"member": "R–SH → RS* + ½ H₂", "note": "A run with spin in rev-vdW-DF2, on the relaxations' k-points, kept 3.5 μB a cell, which the values leave out.", "rev-vdW-DF2": -4.33, "r²SCAN+rVV10": -4.61, "optB88-vdW": -4.93, "BEEF-vdW": -3.51}], "agreement": {"margin": 0.1, "all methods": {"on_each_member's_sign": {"agree": 4, "disagree": 0}, "on_each_pair's_order": {"agree": 6, "disagree": 0}}, "r²SCAN+rVV10 against rev-vdW-DF2": {"on_each_member's_sign": {"agree": 4, "disagree": 0}, "on_each_pair's_order": {"agree": 6, "disagree": 0}, "mean_difference": -0.32, "mean_absolute_difference_as_percent_of_the_mean_size": 6.9, "mean_absolute_difference_in_changes_between_members_as_percent_of_their_mean_size": 7.7}, "optB88-vdW against rev-vdW-DF2": {"on_each_member's_sign": {"agree": 4, "disagree": 0}, "on_each_pair's_order": {"agree": 6, "disagree": 0}, "mean_difference": -0.68, "mean_absolute_difference_as_percent_of_the_mean_size": 14.7, "mean_absolute_difference_in_changes_between_members_as_percent_of_their_mean_size": 4.7}, "BEEF-vdW against rev-vdW-DF2": {"on_each_member's_sign": {"agree": 4, "disagree": 0}, "on_each_pair's_order": {"agree": 6, "disagree": 0}, "mean_difference": 0.753, "mean_absolute_difference_as_percent_of_the_mean_size": 16.2, "mean_absolute_difference_in_changes_between_members_as_percent_of_their_mean_size": 5.6}}}, {"quantity": "the change of work function, in eV", "methods_and_checks": ["Plane-wave PAW DFT in VASP 6.6.1, at 0 K with no vibrations. rev-vdW-DF2 relaxed the structures, and r²SCAN+rVV10, optB88-vdW and BEEF-vdW are single points on those. These calculations missed our marks against measured monolayers, as their changes of work function are off by 69 to 87%, mostly too negative, and their energies are unchecked. A second, harder search of 55 random layers found a packing over 0.1 eV lower for 3 of them, by up to 0.3 eV (16%). It moved their changes of work function, which depend strongly on the packing, by about 0.14 eV (12%) on average, and by up to 1.6 eV."], "members": [{"member": "R–COOH → RCOO* + ½ H₂", "note": "A carboxylate has bent over, and binds through its carbon too, with two single C–O bonds. Its dipole is unlike the upright form's. A run with spin in rev-vdW-DF2, on the relaxations' k-points, kept 3.9 μB a cell, which the values leave out.", "rev-vdW-DF2": -1.44, "r²SCAN+rVV10": -1.7, "optB88-vdW": -1.38, "BEEF-vdW": -1.31}, {"member": "R–NH₂ → RNH₂*", "note": "A run with spin in rev-vdW-DF2, on the relaxations' k-points, kept 4.1 μB a cell, which the values leave out.", "rev-vdW-DF2": -2.42, "r²SCAN+rVV10": -2.61, "optB88-vdW": -2.42, "BEEF-vdW": -2.38}, {"member": "R–PO(OH)₂ → RPO₃H* + ½ H₂", "note": "Another packing fell 0.95 eV a molecule lower in rev-vdW-DF2, as an acidic H went to a metal atom, or came free, so this layer may not last. A run with spin in rev-vdW-DF2, on the relaxations' k-points, kept 3.5 μB a cell, which the values leave out.", "rev-vdW-DF2": -2.07, "r²SCAN+rVV10": -2.33, "optB88-vdW": -2.06, "BEEF-vdW": -1.99}, {"member": "R–SH → RS* + ½ H₂", "note": "A run with spin in rev-vdW-DF2, on the relaxations' k-points, kept 3.5 μB a cell, which the values leave out.", "rev-vdW-DF2": -1.73, "r²SCAN+rVV10": -1.95, "optB88-vdW": -1.71, "BEEF-vdW": -1.64}], "agreement": {"margin": 0.3, "all methods": {"on_each_member's_sign": {"agree": 4, "disagree": 0}, "on_each_pair's_order": {"agree": 4, "disagree": 0, "too_close_to_tell": 2}}, "r²SCAN+rVV10 against rev-vdW-DF2": {"on_each_member's_sign": {"agree": 4, "disagree": 0}, "on_each_pair's_order": {"agree": 4, "disagree": 0, "too_close_to_tell": 2}, "mean_difference": -0.233, "mean_absolute_difference_as_percent_of_the_mean_size": 12.1, "mean_absolute_difference_in_changes_between_members_as_percent_of_their_mean_size": 7.6}, "optB88-vdW against rev-vdW-DF2": {"on_each_member's_sign": {"agree": 4, "disagree": 0}, "on_each_pair's_order": {"agree": 5, "disagree": 0, "too_close_to_tell": 1}, "mean_difference": 0.0225, "mean_absolute_difference_as_percent_of_the_mean_size": 1.2, "mean_absolute_difference_in_changes_between_members_as_percent_of_their_mean_size": 5.8}, "BEEF-vdW against rev-vdW-DF2": {"on_each_member's_sign": {"agree": 4, "disagree": 0}, "on_each_pair's_order": {"agree": 5, "disagree": 0, "too_close_to_tell": 1}, "mean_difference": 0.085, "mean_absolute_difference_as_percent_of_the_mean_size": 4.4, "mean_absolute_difference_in_changes_between_members_as_percent_of_their_mean_size": 8.5}}}]}